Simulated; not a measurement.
{"series": "The (001) films of NiSi (MnP type) with both faces ending in Si that, as cut, lies 0.59 Å above the next layer, of Ni, with H on the upper face", "what_changes": "the thickness", "about": "These values are gathered from the members' own records, and the series may have further members that aren't given here. A pair of members is compared in the methods that have both. The methods disagree on it if two put it in opposite orders, each by more than any stated margin, and it's otherwise too close to tell if one is within that margin. Signs are counted likewise. A percentage is null where the mean size is within the margin. Agreement between methods doesn't show that they're right.", "quantities": [{"quantity": "the ballistic conductance per area along [010], in 1/(fΩ m²)", "methods_and_checks": ["Plane-wave DFT in VASP, for perfect, free-standing cuts through the crystal, relaxed in r²SCAN, and scaled to each other method's lattice. The cover has one atom in each repeat of the bare film, or 5.9 per nm². It's perfectly ordered, so it changes the bands but scatters nothing. Its atoms lie 3.3 Å apart, in rows that are 5.1 Å apart and run at 0° to [010] and 90° to [100]. Sizes are nominal. The ballistic conductance counts the open channels at 300 K, and isn't a resistivity. It hasn't been checked against measurements."], "members": [{"member": "0.84 nm, of Ni6HSi6", "note": "Of the bare film. It has moments in r²SCAN, unlike the bulk in these runs. r²SCAN tends to overestimate a metal's moments, so they may be too large or spurious. Of the bare film. Only r²SCAN's values are of a state with spin, as the other methods' final runs have none, which is part of their spread. Of the bare film. Of the bare film. In r²SCAN two starts ended in different states of the spins. ", "r²SCAN": 0.477, "PBEsol": 0.507, "RPBE": 0.524}, {"member": "1.11 nm, of Ni8HSi8", "r²SCAN": 0.539, "PBEsol": 0.551, "RPBE": 0.551}], "agreement": {"margin": 0.02, "all methods": {"on_each_member's_sign": {"agree": 2, "disagree": 0}, "on_each_pair's_order": {"agree": 1, "disagree": 0}}, "PBEsol against r²SCAN": {"on_each_member's_sign": {"agree": 2, "disagree": 0}, "on_each_pair's_order": {"agree": 1, "disagree": 0}, "mean_difference": 0.021, "mean_absolute_difference_as_percent_of_the_mean_size": 4.1, "mean_absolute_difference_in_changes_between_members_as_percent_of_their_mean_size": 29.0}, "RPBE against r²SCAN": {"on_each_member's_sign": {"agree": 2, "disagree": 0}, "on_each_pair's_order": {"agree": 1, "disagree": 0}, "mean_difference": 0.0295, "mean_absolute_difference_as_percent_of_the_mean_size": 5.8, "mean_absolute_difference_in_changes_between_members_as_percent_of_their_mean_size": 56.5}}}, {"quantity": "the ballistic conductance per area along [100], in 1/(fΩ m²)", "methods_and_checks": ["Plane-wave DFT in VASP, for perfect, free-standing cuts through the crystal, relaxed in r²SCAN, and scaled to each other method's lattice. The cover has one atom in each repeat of the bare film, or 5.9 per nm². It's perfectly ordered, so it changes the bands but scatters nothing. Its atoms lie 3.3 Å apart, in rows that are 5.1 Å apart and run at 0° to [010] and 90° to [100]. Sizes are nominal. The ballistic conductance counts the open channels at 300 K, and isn't a resistivity. It hasn't been checked against measurements."], "members": [{"member": "0.84 nm, of Ni6HSi6", "note": "Of the bare film. It has moments in r²SCAN, unlike the bulk in these runs. r²SCAN tends to overestimate a metal's moments, so they may be too large or spurious. Of the bare film. Only r²SCAN's values are of a state with spin, as the other methods' final runs have none, which is part of their spread. Of the bare film. Of the bare film. In r²SCAN two starts ended in different states of the spins. ", "r²SCAN": 0.353, "PBEsol": 0.362, "RPBE": 0.36}, {"member": "1.11 nm, of Ni8HSi8", "r²SCAN": 0.366, "PBEsol": 0.371, "RPBE": 0.363}], "agreement": {"margin": 0.02, "all methods": {"on_each_member's_sign": {"agree": 2, "disagree": 0}, "on_each_pair's_order": {"agree": 0, "disagree": 0, "too_close_to_tell": 1}}, "PBEsol against r²SCAN": {"on_each_member's_sign": {"agree": 2, "disagree": 0}, "on_each_pair's_order": {"agree": 0, "disagree": 0, "too_close_to_tell": 1}, "mean_difference": 0.007, "mean_absolute_difference_as_percent_of_the_mean_size": 1.9, "mean_absolute_difference_in_changes_between_members_as_percent_of_their_mean_size": null}, "RPBE against r²SCAN": {"on_each_member's_sign": {"agree": 2, "disagree": 0}, "on_each_pair's_order": {"agree": 0, "disagree": 0, "too_close_to_tell": 1}, "mean_difference": 0.002, "mean_absolute_difference_as_percent_of_the_mean_size": 1.4, "mean_absolute_difference_in_changes_between_members_as_percent_of_their_mean_size": null}}}, {"quantity": "the adsorption energy over half a molecule, in eV", "methods_and_checks": ["Plane-wave DFT in VASP, for perfect, free-standing cuts through the crystal, relaxed in r²SCAN, and scaled to each other method's lattice. The cover has one atom in each repeat of the bare film, or 5.9 per nm². It's perfectly ordered, so it changes the bands but scatters nothing. Its atoms lie 3.3 Å apart, in rows that are 5.1 Å apart and run at 0° to [010] and 90° to [100]. Sizes are nominal. The ballistic conductance counts the open channels at 300 K, and isn't a resistivity. It hasn't been checked against measurements."], "members": [{"member": "0.84 nm, of Ni6HSi6", "note": "Of the bare film. It has moments in r²SCAN, unlike the bulk in these runs. r²SCAN tends to overestimate a metal's moments, so they may be too large or spurious. Of the bare film. Only r²SCAN's values are of a state with spin, as the other methods' final runs have none, which is part of their spread. Of the bare film. Of the bare film. In r²SCAN two starts ended in different states of the spins. ", "r²SCAN": -0.56, "PBEsol": -0.5, "RPBE": -0.4}, {"member": "1.11 nm, of Ni8HSi8", "r²SCAN": -0.55, "PBEsol": -0.48, "RPBE": -0.37}], "agreement": {"margin": 0.03, "all methods": {"on_each_member's_sign": {"agree": 2, "disagree": 0}, "on_each_pair's_order": {"agree": 0, "disagree": 0, "too_close_to_tell": 1}}, "PBEsol against r²SCAN": {"on_each_member's_sign": {"agree": 2, "disagree": 0}, "on_each_pair's_order": {"agree": 0, "disagree": 0, "too_close_to_tell": 1}, "mean_difference": 0.065, "mean_absolute_difference_as_percent_of_the_mean_size": 11.7, "mean_absolute_difference_in_changes_between_members_as_percent_of_their_mean_size": null}, "RPBE against r²SCAN": {"on_each_member's_sign": {"agree": 2, "disagree": 0}, "on_each_pair's_order": {"agree": 0, "disagree": 0, "too_close_to_tell": 1}, "mean_difference": 0.17, "mean_absolute_difference_as_percent_of_the_mean_size": 30.6, "mean_absolute_difference_in_changes_between_members_as_percent_of_their_mean_size": null}}}]}